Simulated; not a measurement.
{"formula": "Ti5Os2", "space_group": "R-3m", "property": "Bader charges", "method": {"name": "r²SCAN, with Bader's analysis of the density", "program": "our DFT code", "known_error": "In our tests on over 100 crystals, our DFT code's and VASP's mean charges of an element differed by 0.01 e in the median, and by about 0.3 e at most, in perchlorates, where our DFT code's match a calculation with all the electrons."}, "notes": ["Sites are numbered by element in the order of the structure's list, and are given only where an element's atoms differ by 0.05 e or more.", "A Bader charge is not an oxidation state: in a salt it's usually smaller, and in an alloy it also counts how the atoms share the space.", "Our own script averages the atoms' charges, and gives any maximum of the density on a bond between two like atoms of a non-metal or metalloid to those atoms.", "Electrons between the atoms, as in an electride, count as an atom's unless the density has a maximum there.", "The values leave out spin–orbit coupling."], "values": {"mean_charges_e": {"Ti": 0.95, "Os": -2.38}, "charges_of_unlike_sites_e": {"Ti1": 1.39, "Ti2": 0.5, "Ti3": 1.19}, "mean_basin_volumes_Å3": {"Ti": 11.5, "Os": 25.4}}, "structure": {"cell": {"a": 4.416, "c": 19.259}, "sites": [["Ti", "3a", 0, 0, 0], ["Ti", "6c", 0, 0, 0.1541], ["Ti", "6c", 0, 0, 0.4251], ["Os", "6c", 0, 0, 0.286]], "relaxed_in": "r²SCAN", "starting_structure": "a guess, made by putting other elements into another crystal's structure, and relaxing or resizing it with learned potentials"}, "ground_state": {"method": "r²SCAN", "program": "our DFT code", "energy_above_hull_meV_per_atom": 0, "magnetic_order": "none"}, "run_times": {"this_property": ["Our DFT code, r²SCAN single point with Bader charges (7 atoms, 864 k-points): 39 s on 4 vCPUs (Intel Xeon)."]}}